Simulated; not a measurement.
{"material": "P6₃/m Nb₃Se₄(10-10) on F-43m GaAs(110)", "family": "metals on semiconductors and insulators", "design": {"substrate": "GaAs", "film": "Nb3Se4", "fit": 1}, "method": "One abrupt interface between two stoichiometric slabs in vacuum, at 0 K, with the film strained to the substrate. Indices are on the axes of each space group's standard setting. Each crystal was relaxed beforehand in r²SCAN+rVV10 in VASP. The learned potential PET-MAD ranked its faces and endings, and with D3 chose the arrangement, and but for magnetic metals and some other magnets set the film's thinning and inner displacements and each slab's far face, which DFT holds as they are. r²SCAN+rVV10 in our DFT code (PAW, 480 eV, dipole correction) relaxed up to 6 Å on each side of the interface, and the same atoms of each slab alone, for up to three pairs of endings. The values are those of the pair with the highest work of separation less the cost of its two cuts, which is the potential's less what the bare slabs gain in DFT. Band edges are those of the unstrained bulk crystals in HSE06, plus any spin–orbit shift from r²SCAN in VASP, lined up by the atoms' potentials in each slab's middle, and followed to the interface along any field there.", "check_against_measurements": {"summary": "The barriers were compared with published measurements on 249 pairs, whatever face was measured and with a pair's two barriers related by its measured gap, and were 0.45 eV off for electrons and 0.53 for holes (root mean square), with the largest misses on wide gaps. Their differences between two substrates under one metal beat predicting none, though for electrons only narrowly without the gaps of over 5 eV, but those between two metals on one substrate didn't: they were 0.44 eV off against 0.38, though 70% of those measured at 0.2 eV or more had the right sign. The works were compared with those of 62 pairs, mostly from liquid drops on ceramics or glass and then raised by 28% (the median by which the solid metals' calculated surface energies exceed their liquids' measured surface tensions), and were 0.76 J/m² too high on average, most of all on nitrides, SiC and diamond, and their differences were worse than predicting none (1.04 against 0.54 J/m²). The dipole is unchecked. Where two metals' barriers were calculated to differ by 0.65 eV or more, the measured difference was typically a third of that, so a ranking of metals is the calculation's, and may not hold in real contacts. The 25 electron barriers that were calculated at 0.6 eV or less, with 1.5 eV or more for holes, were 0.5 eV too low on average. About a fifth of the library was added after this comparison: most of its magnets, ordered alloys and semimetals, every crystal of over 24 atoms, and those with Pr, Nd or a noble gas. Eleven electron barriers with those metals, seven of them Cr's, were then 0.77 eV off, or 0.43 without Cr on BN, which was 2.2 eV too low. Three more were stopped unfinished.", "properties": {"electron barrier": {"bar": "missed, with an error in a change of substrate of 0.63 eV, against a bar of 0.40 and 1.31 for predicting no change", "least_change_taken_as_resolved": "0.65 eV"}, "hole barrier": {"bar": "missed, with an error in a change of substrate of 0.80 eV, against a bar of 0.40 and 1.71 for predicting no change", "least_change_taken_as_resolved": "0.8 eV"}}, "failed": {"a barrier's change between two metals on one substrate": "an error of 0.44 eV, against a bar of 0.40 and 0.38 for predicting no change", "work of separation": "an error in a change of 1.04 J/m², against a bar of 0.45 and 0.54 for predicting no change"}}, "known_limit": "Against measurements of liquid metals on crystals with a gap, this method's works of separation did worse than predicting no change. They are those of ideal, clean faces, and can be many times the measured ones, above all on diamond, SiC and nitrides. Our DFT code often warns that a k-mesh, which is shifted off Γ, lacks the crystal's symmetry. For 107 bulk crystals with that warning, the HSE06 gaps were within 0.1 eV of VASP's. Its effect on the slabs is untested.", "warnings": ["Nothing tests how far the two crystals would react in time, or whether this interface could be grown. Other faces, endings or oxygen contents can give very different values."], "substrate": {"formula": "GaAs", "space_group": "F-43m", "lattice_lengths_A": [5.65, 5.65, 5.65], "face": "(110)", "cells_in_the_ending": 1, "outer_planes_before_relaxing": "GaAs, GaAs at 2.0 Å", "on_the_relaxed_bare_face": "each element's outermost atom lies at a depth of 0.0 Å for As and 0.7 Å for Ga", "hse06_gap_eV": 1.31, "r2scan_rvv10_gap_without_spin_orbit_coupling_eV": 1.02, "spin_orbit_coupling_included": true, "bare_ionisation_energy_eV": 5.17, "bare_electron_affinity_eV": 3.86}, "film": {"formula": "Nb3Se4", "space_group": "P6_3/m", "lattice_lengths_A": [10.063, 10.063, 3.47], "face": "(10-10)", "cells_in_the_ending": 1, "outer_planes_before_relaxing": "Nb, Se at 0.4 Å, Se at 1.5 Å, Nb at 1.9 Å", "on_the_relaxed_bare_face": "each element's outermost atom lies at a depth of 0.0 Å for Nb and 0.2 Å for Se", "note": "The lattice lengths are the unstrained crystal's, and the bare levels the strained film's.", "bare_work_function_eV": 3.58}, "fit": "2 cells of Nb₃Se₄(10-10) on 3 of GaAs(110), with [0001] along [1-1-2], in 67.7 Å² and 128 atoms; the film is strained by −0.3% and −2.8% in the plane and +1.2% along its normal", "values": {"electron_barrier_eV": 1.03, "hole_barrier_eV": 0.28, "work_of_separation_J_per_m2": 0.99, "shortest_distance_across_A": 2.59, "interface_dipole_eV": -1.3}, "standard_errors": {}, "definitions": {"electron_barrier_eV": "The substrate's conduction edge less the Fermi level.", "hole_barrier_eV": "The Fermi level less the substrate's valence edge.", "work_of_separation_J_per_m2": "The energy to part the interface into two relaxed slabs, with the film still strained.", "shortest_distance_across_A": "The shortest distance between an atom of the substrate and one of the film.", "interface_dipole_eV": "How far joining raises the film's levels against the substrate's, from where a common vacuum level puts them."}, "search": ["the learned potential PET-MAD, with D3's dispersion, relaxed 64 placings of 2 pairs of endings, and has a work of separation of 1.09 J/m² for this one", "GaAs ends, before relaxing and in one cell of its face, in GaAs, GaAs at 2.0 Å", "Nb₃Se₄ ends, before relaxing and in one cell of its face, in Nb, Se at 0.4 Å, Se at 1.5 Å, Nb at 1.9 Å"], "other_endings": ["in the same DFT with Nb₃Se₄ ending in Se, Se₂ at 0.5 Å, Nb at 0.9 Å, Nb₂ at 1.9 Å, which ranks 0.67 J/m² behind: electron barrier 0.86 eV, hole barrier 0.45 eV, dipole +0.24 eV and work of separation 0.30 J/m², with a bare work function of 4.96 eV for Nb₃Se₄ and Se–As nearest across (its joined cell's furthest atom, of Ga, moved 0.60 Å)"], "bonding": "shortest distance across 2.59 Å (Nb–As, the film's atom first); contacts within 1.17 times their covalent radii and 0.7 Å of both atoms' shortest: Nb–As 4.4 per nm² at 2.59–3.13 Å, Nb–Ga 3.0 per nm² at 2.83–2.95 Å", "structure": {"cell_A": [[3.995, 5.65, 0.0], [-7.99, 5.65, 0.0], [0.0, 0.0, 53.76]], "symbols": "Ga As Ga As Ga As Ga As Ga As Ga As Ga As Ga As Ga As Ga As Ga As Ga As Ga As Ga As Ga As Ga As Ga As Ga As Ga As Ga As Ga As Ga As Ga As Ga As Ga As Ga As Ga As Ga As Ga As Ga As Ga As Ga As Ga As Ga As Ga As Ga As Se Se Se Nb Nb Nb Nb Se Se Se Nb Se Se Nb Se Se Se Nb Nb Nb Nb Se Se Se Nb Se Se Nb Se Se Se Nb Nb Nb Nb Se Se Se Nb Se Se Nb Se Se Se Nb Nb Nb Nb Se Se Se Nb Se Se Nb", "substrate_atoms": 72, "positions_from_the_learned_potential_A": [[-2.0, 8.07, 7.34], [-4.0, 6.88, 6.67], [-4.0, 5.66, 8.83], [-6.0, 4.25, 8.93], [-2.0, 8.46, 10.92], [-4.0, 7.04, 10.89], [-3.99, 5.65, 12.9], [-5.99, 4.24, 12.9], [-2.0, 8.47, 14.9], [-3.99, 7.06, 14.9], [-3.99, 5.65, 16.9], [-5.99, 4.24, 16.9], [-2.0, 8.47, 18.9], [-3.99, 7.06, 18.9], [-3.99, 5.65, 20.89], [-5.99, 4.24, 20.89], [-2.0, 8.47, 22.89], [-3.99, 7.06, 22.89], [-3.99, 5.65, 24.87], [-1.99, 9.88, 24.91], [-1.92, 8.49, 26.95], [-4.0, 7.17, 26.82], [-4.11, 5.4, 28.39], [-1.93, 9.71, 29.12], [-6.0, 8.07, 7.34], [-0.01, 1.23, 6.67], [-0.0, 0.01, 8.83], [1.99, 4.25, 8.93], [-5.99, 8.46, 10.92], [-0.0, 1.39, 10.89], [-7.99, 5.65, 12.9], [2.0, 4.24, 12.9], [2.0, 2.82, 14.9], [0.0, 1.41, 14.9], [0.0, 0.0, 16.9], [2.0, 4.24, 16.9], [2.0, 2.82, 18.9], [0.0, 1.41, 18.9], [-7.99, 5.65, 20.89], [2.0, 4.24, 20.89], [2.0, 2.82, 22.89], [0.0, 1.41, 22.89], [-7.99, 5.66, 24.9], [1.99, 4.24, 24.87], [1.96, 2.93, 26.93], [0.05, 1.38, 26.95], [-4.04, 10.88, 28.62], [1.93, 4.07, 29.06], [-2.0, 2.42, 7.34], [-0.01, 6.88, 6.67], [-0.0, 5.66, 8.83], [-2.0, 4.25, 8.93], [-2.0, 2.81, 10.92], [-0.0, 7.04, 10.89], [0.0, 5.65, 12.9], [-2.0, 4.24, 12.9], [-2.0, 2.82, 14.9], [0.0, 7.06, 14.9], [0.0, 5.65, 16.9], [-2.0, 4.24, 16.9], [-2.0, 2.82, 18.9], [0.0, 7.06, 18.9], [0.0, 5.65, 20.89], [-2.0, 4.24, 20.89], [-2.0, 2.82, 22.89], [0.0, 7.06, 22.89], [-0.0, 5.64, 24.88], [-1.99, 4.22, 24.9], [-2.01, 2.71, 26.85], [-0.02, 6.98, 26.9], [0.11, 5.83, 29.1], [-2.29, 3.97, 28.97], [-1.93, 9.69, 47.09], [-2.45, 3.7, 46.79], [0.54, 1.59, 46.55], [2.05, 6.88, 45.99], [-5.41, 5.8, 45.29], [-0.55, 8.71, 45.14], [-0.08, 2.03, 44.01], [1.37, 7.35, 43.59], [-3.44, 10.76, 43.65], [-4.03, 4.82, 43.32], [-5.84, 6.11, 41.68], [0.04, 1.91, 41.27], [-1.82, 9.62, 40.22], [-3.92, 11.08, 39.82], [2.19, 6.74, 38.28], [-6.39, 6.48, 37.83], [-3.25, 4.26, 37.75], [-1.77, 9.56, 37.39], [-1.3, 2.86, 36.45], [3.52, 5.82, 36.25], [-4.0, 4.79, 35.3], [-2.52, 10.09, 34.94], [0.6, 7.87, 34.9], [0.01, 1.92, 34.42], [-1.92, 3.19, 32.93], [-3.96, 4.73, 32.4], [2.19, 6.8, 31.35], [0.11, 8.24, 30.95], [-3.92, 6.86, 47.09], [-0.45, 6.53, 46.79], [2.53, 4.42, 46.55], [0.05, 4.06, 45.99], [-3.42, 8.62, 45.29], [-2.54, 5.89, 45.14], [1.91, 4.85, 44.01], [-0.63, 4.53, 43.59], [-5.44, 7.93, 43.65], [-2.03, 7.65, 43.32], [-3.85, 8.93, 41.68], [2.04, 4.74, 41.27], [-3.82, 6.8, 40.22], [-5.92, 8.25, 39.82], [0.19, 3.92, 38.28], [-4.4, 9.3, 37.83], [-1.26, 7.08, 37.75], [-3.77, 6.74, 37.39], [0.7, 5.69, 36.45], [1.51, 2.99, 36.23], [-2.01, 7.6, 35.3], [-4.52, 7.26, 34.93], [-1.37, 5.04, 34.84], [2.04, 4.77, 34.43], [0.23, 6.15, 32.91], [-1.92, 7.56, 32.41], [0.18, 3.91, 31.65], [-1.81, 5.34, 31.1]], "relaxed_positions_A": [[-2.0, 8.07, 7.34], [-4.0, 6.88, 6.67], [-4.0, 5.66, 8.83], [-6.0, 4.25, 8.93], [-2.0, 8.46, 10.92], [-4.0, 7.04, 10.89], [-3.99, 5.65, 12.9], [-5.99, 4.24, 12.9], [-2.0, 8.47, 14.9], [-3.99, 7.06, 14.9], [-3.99, 5.65, 16.9], [-5.99, 4.24, 16.9], [-2.0, 8.47, 18.9], [-3.99, 7.06, 18.9], [-3.99, 5.65, 20.89], [-5.99, 4.24, 20.89], [-2.0, 8.47, 22.89], [-3.99, 7.06, 22.89], [-4.0, 5.64, 24.87], [-2.01, 9.87, 24.91], [-1.93, 8.47, 26.94], [-4.02, 7.16, 26.84], [-4.15, 5.32, 28.36], [-1.98, 9.67, 29.13], [-6.0, 8.07, 7.34], [-0.01, 1.23, 6.67], [-0.0, 0.01, 8.83], [1.99, 4.25, 8.93], [-5.99, 8.46, 10.92], [-0.0, 1.39, 10.89], [-7.99, 5.65, 12.9], [2.0, 4.24, 12.9], [2.0, 2.82, 14.9], [0.0, 1.41, 14.9], [0.0, 0.0, 16.9], [2.0, 4.24, 16.9], [2.0, 2.82, 18.9], [0.0, 1.41, 18.9], [-7.99, 5.65, 20.89], [2.0, 4.24, 20.89], [2.0, 2.82, 22.89], [0.0, 1.41, 22.89], [-7.99, 5.65, 24.89], [1.99, 4.24, 24.87], [1.95, 2.94, 26.95], [0.04, 1.39, 26.93], [-4.04, 10.86, 28.57], [1.9, 4.14, 29.05], [-2.0, 2.42, 7.34], [-0.01, 6.88, 6.67], [-0.0, 5.66, 8.83], [-2.0, 4.25, 8.93], [-2.0, 2.81, 10.92], [-0.0, 7.04, 10.89], [0.0, 5.65, 12.9], [-2.0, 4.24, 12.9], [-2.0, 2.82, 14.9], [0.0, 7.06, 14.9], [0.0, 5.65, 16.9], [-2.0, 4.24, 16.9], [-2.0, 2.82, 18.9], [0.0, 7.06, 18.9], [0.0, 5.65, 20.89], [-2.0, 4.24, 20.89], [-2.0, 2.82, 22.89], [0.0, 7.06, 22.89], [-0.01, 5.63, 24.86], [-2.0, 4.22, 24.9], [-2.01, 2.74, 26.85], [-0.01, 6.98, 26.86], [0.14, 5.97, 29.12], [-2.3, 3.92, 29.0], [-1.92, 9.71, 47.12], [-2.44, 3.72, 46.83], [0.55, 1.61, 46.59], [2.06, 6.9, 46.02], [-5.4, 5.82, 45.32], [-0.54, 8.73, 45.18], [-0.07, 2.04, 44.04], [1.38, 7.37, 43.63], [-3.43, 10.77, 43.69], [-4.02, 4.84, 43.36], [-5.83, 6.12, 41.71], [0.05, 1.93, 41.31], [-1.81, 9.64, 40.26], [-3.91, 11.1, 39.86], [2.2, 6.76, 38.31], [-6.38, 6.5, 37.86], [-3.24, 4.27, 37.78], [-1.76, 9.58, 37.42], [-1.29, 2.88, 36.49], [3.55, 5.82, 36.29], [-3.97, 4.78, 35.32], [-2.49, 10.09, 34.96], [0.62, 7.88, 34.91], [0.04, 1.93, 34.46], [-1.87, 3.24, 32.97], [-3.93, 4.76, 32.41], [2.18, 6.81, 31.44], [0.12, 8.26, 30.98], [-3.91, 6.88, 47.12], [-0.44, 6.54, 46.83], [2.54, 4.44, 46.59], [0.06, 4.08, 46.02], [-3.41, 8.64, 45.32], [-2.53, 5.9, 45.18], [1.92, 4.87, 44.04], [-0.62, 4.54, 43.63], [-5.43, 7.95, 43.69], [-2.02, 7.67, 43.36], [-3.84, 8.95, 41.71], [2.05, 4.76, 41.31], [-3.81, 6.81, 40.26], [-5.91, 8.27, 39.86], [0.2, 3.94, 38.31], [-4.39, 9.32, 37.86], [-1.25, 7.1, 37.78], [-3.76, 6.76, 37.42], [0.71, 5.7, 36.49], [1.55, 3.0, 36.28], [-1.98, 7.61, 35.33], [-4.49, 7.27, 34.96], [-1.36, 5.05, 34.89], [2.06, 4.78, 34.47], [0.22, 6.13, 32.95], [-1.92, 7.56, 32.4], [0.2, 3.92, 31.66], [-1.8, 5.35, 31.1]], "largest_force_eV_per_A": 0.028}, "run_times": ["structure search with the learned potential PET-MAD and D3 (128 atoms): 270 s on 16 vCPUs (AMD EPYC).", "r²SCAN+rVV10 potentials and edges of a bulk crystal in our DFT code (2 atoms): 9 s on 16 vCPUs (Intel Xeon).", "HSE06 band edges of a bulk crystal in our DFT code (2 atoms): 11 s on 16 vCPUs (Intel Xeon).", "r²SCAN+rVV10 relaxation of a slab in our DFT code, 5 runs (56 to 128 atoms): 39 to 316 s each on 16 vCPUs (AMD EPYC, Intel Xeon).", "r²SCAN+rVV10 single point of a slab in our DFT code, 2 runs (128 atoms): 248 to 262 s each on 60 vCPUs (Intel Xeon).", "r²SCAN+rVV10 single point of a slab in our DFT code, 3 runs (56 to 72 atoms): 54 to 108 s each on 16 vCPUs (AMD EPYC, Intel Xeon)."]}